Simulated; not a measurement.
{"formula": "HfVSe4", "space_group": "C2/m", "property": "magnetocrystalline anisotropy and orbital moments", "method": {"name": "r²SCAN with spin–orbit coupling, in the projected form, by second variation, summed by tetrahedra", "program": "dft", "known_error": "On 20 ferromagnetic metals in our tests, given their measured structures and orders, it had the measured easy direction for 16 and the anisotropy constant within a factor of two for 10, but another order can reverse its sign. r²SCAN has no unique form for spins that can tilt. On 60 random magnets with small cells, in the DFT code but with smearing, older PAW data and coarser k-meshes, the spin–orbit part in its multicollinear form, which we trust less, differed from the projected form's by a median of 21%, and had the other sign for 6. In the projected form, second variation came within 10% of self-consistent runs for 56 of the 58 of those that had both."}, "notes": ["These values belong to the calculated collinear order, which may well not be the real one, and another order would have others.", "With so heavy an element, second variation can be a third off a self-consistent result.", "The anisotropy is for 0 K, and includes the dipolar energy. We haven't tested the orbital moments against measurements.", "An element's sites are numbered as they come in the structure.", "The remaining notes are on the crystal's structure and ground state.", "Without a U, r²SCAN+rVV10 can turn an insulating sulfide or selenide with moments into a metal, as r²SCAN did GaV₄S₈ in our tests, though most such metals had no gap in HSE06 either.", "r²SCAN+rVV10 can give a metal moments that are too large, or that the real one lacks, and can choose the wrong order."], "caution": "The crystal's structure or ground state is in some doubt; see the notes after the results.", "structure": {"cell": {"a": 13.758, "b": 3.594, "c": 6.228, "beta": 116.77}, "sites": [["Hf", "2a", 0, 0, 0], ["V", "2d", 0, 0.5, 0.5], ["Se", "4i", 0.1237, 0, 0.7759], ["Se", "4i", 0.3713, 0, 0.6963]], "relaxed_in": "r²SCAN+rVV10", "starting_structure": "a guess, made by putting other elements into a structure that a learned potential had relaxed, and scaling its cell"}, "values": {"anisotropy_constant_MJ_per_m3": 0.17, "anisotropy_energy_meV_per_magnetic_atom": 0.15, "easy_axis": "[1 0 −0.79]", "hard_axis": "[0.32 0 1]", "direction_is_clear_of_the_k_point_error": true, "spin_magnetisation_T": 0.1, "orbital_moments_μB": {"spins along [1 0 −0.79]": {"Hf": -0.006, "V": -0.028, "Se1": 0.005, "Se2": 0.008}, "spins along b": {"Hf": -0.001, "V": -0.016, "Se1": 0.012, "Se2": 0.006}}}, "ground_state": {"method": "r²SCAN+rVV10", "program": "dft", "energy_above_hull_meV_per_atom": 54, "magnetic_order": "ferromagnetic", "kind_of_order_is_decided_in_this_method": false}, "notes_on_the_results": {"notes": ["Spin–orbit coupling is added to the collinear state by second variation. In r²SCAN the spin moments within atomic spheres are V 1.40, Se1 −0.12, Se2 −0.07 μB.", "The easiest direction is [1 0 −0.79]. Spins along b cost 0.149 meV per magnetic atom more, and along [0.32 0 1], the hardest, 0.276. The barrier between the first two is K = 0.174 MJ/m³, to within about 0.068 from the k-points and how they are summed.", "In meV per magnetic atom, the energy along b less that along [1 0 −0.79] is made of +0.039 from spin–orbit coupling in second variation with smearing, +0.116 from removing the smearing and −0.006 from the dipolar fields between the atoms (without a sample's shape). Half the change in each element's spin–orbit energy is Hf −0.037, V +0.068, Se −0.023. That splits what two elements cause together equally between them, and would add up to the first part if second order were exact. Here the shares add up to +0.008, which is far from it, so they are at best a rough guide to which element causes the anisotropy.", "Orbital moments are means over a site's atoms, projected on orthogonalised (Löwdin) atomic orbitals, in second variation, and positive where parallel to the atom's spin.", "The anisotropy field 2|K|/M would be 4.6 T and the hardness 4.91, but no field, magnetic hardness or energy product is given as a value where μ₀M is under 0.2 T.", "The dipolar part is summed over the spin density of the run without spin–orbit coupling. It leaves out each atom's field on itself, taking an atom to be all the points that lie nearest to it. With touching spheres as the atoms, it would be −0.005 meV per magnetic atom, in place of −0.006.", "In its projected form, r²SCAN sees the spin density only along the direction that is being tested, so a tilt of the spins away from that direction has no exchange field.", "The finest k-mesh has 8,748 points. The directions' energies are summed on it by tetrahedra, which have no smearing but converge more slowly with the k-mesh. The density, the spin and orbital moments and the elements' shares have a Gaussian smearing of 0.1 eV. The PAW data and the cutoff, of 495 eV, are the defaults of the DFT code.", "The remaining notes are on the crystal's structure and ground state.", "The magnetic order is undecided, since the lowest states are too close to rank with confidence."]}, "run_times": {"this_property": ["r²SCAN single point (6 atoms, 324 k-points, spin-polarised): 95 s on 4 vCPUs (Intel Xeon).", "NumPy and SciPy, dipolar sum over the spin density: 8 s on 4 vCPUs (Intel Xeon).", "r²SCAN single point with force-theorem magnetic anisotropy, continued from the converged state, 2 runs (6 atoms, 324 k-points, spin-polarised): 16 min (2,592-point k-mesh for the non-self-consistent bands) and 19 min (8,748-point k-mesh for the non-self-consistent bands) on 4 vCPUs (Intel Xeon).", "Together these used 2.4 vCPU-hours."]}}